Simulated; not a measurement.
{"material": "Fm-3m Ag(111) on R-3c IrF₃(0001)", "family": "metals on semiconductors and insulators", "design": {"substrate": "IrF3", "film": "Ag", "fit": 1}, "method": "One abrupt interface between two stoichiometric slabs in vacuum, at 0 K, with the film strained to the substrate. Indices are on the axes of each space group's standard setting. Each crystal was relaxed beforehand in r²SCAN+rVV10 in VASP. The learned potential PET-MAD ranked its faces and endings, and with D3 chose the arrangement, and but for magnetic metals and some other magnets set the film's thinning and inner displacements and each slab's far face, which DFT holds as they are. r²SCAN+rVV10 in our DFT code (PAW, 480 eV, dipole correction) relaxed up to 6 Å on each side of the interface, and the same atoms of each slab alone, for up to three pairs of endings. The values are those of the pair with the highest work of separation less the cost of its two cuts, which is the potential's less what the bare slabs gain in DFT. Band edges are those of the unstrained bulk crystals in HSE06, plus any spin–orbit shift from r²SCAN in VASP, lined up by the atoms' potentials in each slab's middle, and followed to the interface along any field there.", "check_against_measurements": {"summary": "The barriers were compared with published measurements on 249 pairs, whatever face was measured and with a pair's two barriers related by its measured gap, and were 0.45 eV off for electrons and 0.53 for holes (root mean square), with the largest misses on wide gaps. Their differences between two substrates under one metal beat predicting none, though for electrons only narrowly without the gaps of over 5 eV, but those between two metals on one substrate didn't: they were 0.44 eV off against 0.38, though 70% of those measured at 0.2 eV or more had the right sign. The works were compared with those of 62 pairs, mostly from liquid drops on ceramics or glass and then raised by 28% (the median by which the solid metals' calculated surface energies exceed their liquids' measured surface tensions), and were 0.76 J/m² too high on average, most of all on nitrides, SiC and diamond, and their differences were worse than predicting none (1.04 against 0.54 J/m²). The dipole is unchecked. Where two metals' barriers were calculated to differ by 0.65 eV or more, the measured difference was typically a third of that, so a ranking of metals is the calculation's, and may not hold in real contacts. The 25 electron barriers that were calculated at 0.6 eV or less, with 1.5 eV or more for holes, were 0.5 eV too low on average. About a fifth of the library was added after this comparison: most of its magnets, ordered alloys and semimetals, every crystal of over 24 atoms, and those with Pr, Nd or a noble gas. Eleven electron barriers with those metals, seven of them Cr's, were then 0.77 eV off, or 0.43 without Cr on BN, which was 2.2 eV too low. Three more were stopped unfinished.", "properties": {"electron barrier": {"bar": "missed, with an error in a change of substrate of 0.63 eV, against a bar of 0.40 and 1.31 for predicting no change", "least_change_taken_as_resolved": "0.65 eV"}, "hole barrier": {"bar": "missed, with an error in a change of substrate of 0.80 eV, against a bar of 0.40 and 1.71 for predicting no change", "least_change_taken_as_resolved": "0.8 eV"}}, "failed": {"a barrier's change between two metals on one substrate": "an error of 0.44 eV, against a bar of 0.40 and 0.38 for predicting no change", "work of separation": "an error in a change of 1.04 J/m², against a bar of 0.45 and 0.54 for predicting no change"}}, "warnings": ["Nothing tests how far the two crystals would react in time, or whether this interface could be grown. Other faces, endings or oxygen contents can give very different values."], "caution": "Some of these results are doubtful; see the notes after them.", "substrate": {"formula": "IrF3", "space_group": "R-3c", "lattice_lengths_A": [4.888, 4.888, 13.604], "face": "(0001)", "cells_in_the_ending": 2, "outer_planes_before_relaxing": "F, Ir at 1.1 Å, F₅ at 2.3 Å", "on_the_relaxed_bare_face": "each element's outermost atom lies at a depth of 0.0 Å for F and 0.2 Å for Ir", "hse06_gap_eV": 3.23, "r2scan_rvv10_gap_without_spin_orbit_coupling_eV": 1.74, "spin_orbit_coupling_included": true, "bare_ionisation_energy_eV": 7.85, "bare_electron_affinity_eV": 4.62}, "film": {"formula": "Ag", "space_group": "Fm-3m", "lattice_lengths_A": [4.083, 4.083, 4.083], "face": "(111)", "cells_in_the_ending": 1, "outer_planes_before_relaxing": "Ag, Ag at 2.4 Å", "note": "The lattice lengths are the unstrained crystal's, and the bare levels the strained film's.", "bare_work_function_eV": 4.56}, "fit": "6 cells of Ag(111) on 2 of IrF₃(0001), with [1-21] along [1-210], in 41.4 Å² and 94 atoms; the film is strained by −2.2% and −2.2% in the plane and +1.9% along its normal", "values": {"electron_barrier_eV": 1.98, "hole_barrier_eV": 1.25, "work_of_separation_J_per_m2": 1.56, "shortest_distance_across_A": 2.35, "interface_dipole_eV": -2.04}, "standard_errors": {}, "definitions": {"electron_barrier_eV": "The substrate's conduction edge less the Fermi level.", "hole_barrier_eV": "The Fermi level less the substrate's valence edge.", "work_of_separation_J_per_m2": "The energy to part the interface into two relaxed slabs, with the film still strained.", "shortest_distance_across_A": "The shortest distance between an atom of the substrate and one of the film.", "interface_dipole_eV": "How far joining raises the film's levels against the substrate's, from where a common vacuum level puts them."}, "search": ["the learned potential PET-MAD, with D3's dispersion, relaxed 32 placings of 2 pairs of endings, and has a work of separation of 1.55 J/m² for this one", "IrF₃(0001) is made neutral by a partly filled outer plane, and ends, before relaxing and in 2 cells of its face, in F, Ir at 1.1 Å, F₅ at 2.3 Å"], "other_endings": ["in the same DFT with IrF₃ ending in Ir, F₆ at 1.1 Å, Ir₂ at 2.3 Å, which ranks 0.30 J/m² behind: electron barrier 2.34 eV, hole barrier 0.89 eV, dipole −2.39 eV and work of separation 1.25 J/m², with a bare ionisation energy of 7.84 eV for IrF₃ and Ag–F nearest across (its joined cell's furthest atom, of Ag, moved 1.08 Å; less sure, for a field in a slab and states deep in a bare slab's gap)"], "bonding": "shortest distance across 2.35 Å (Ag–F, the film's atom first); contacts within 1.17 times their covalent radii and 0.7 Å of both atoms' shortest: Ag–F 2.4 per nm² at 2.35 Å, Ag–Ir 7.2 per nm² at 2.82–2.94 Å", "structure": {"cell_A": [[4.888, 0.0, 0.0], [0.0, 8.467, 0.0], [0.0, 0.0, 43.2]], "symbols": "F Ir F F F F F Ir Ir F F F F F F Ir Ir F F F F F F Ir Ir F F F F F F Ir Ir F F F F F F Ir Ir F F F F F F Ir Ir F F F F F F Ir Ir F F F F F Ir F Ag Ag Ag Ag Ag Ag Ag Ag Ag Ag Ag Ag Ag Ag Ag Ag Ag Ag Ag Ag Ag Ag Ag Ag Ag Ag Ag Ag Ag Ag", "substrate_atoms": 64, "positions_from_the_learned_potential_A": [[0.99, 0.24, 7.26], [0.12, 2.09, 7.51], [4.17, 3.9, 7.7], [3.36, 0.98, 7.62], [1.84, 3.01, 7.38], [1.79, 5.57, 7.7], [3.89, 6.98, 7.89], [2.51, 4.22, 8.81], [4.64, 8.42, 8.81], [3.21, 8.32, 10.17], [3.28, 2.74, 10.0], [0.73, 1.34, 10.12], [0.84, 4.27, 9.93], [0.78, 7.12, 9.95], [3.21, 5.6, 10.09], [2.43, 1.39, 11.21], [0.01, 5.65, 11.16], [1.65, 2.87, 12.34], [1.58, 0.0, 12.34], [4.1, 1.37, 12.34], [4.1, 7.1, 12.34], [4.02, 4.23, 12.34], [1.65, 5.6, 12.34], [4.89, 2.82, 13.47], [2.44, 7.06, 13.47], [0.79, 7.01, 14.61], [0.87, 1.41, 14.61], [3.23, 0.04, 14.61], [3.23, 2.78, 14.61], [3.31, 5.64, 14.61], [0.79, 4.28, 14.61], [4.89, 0.0, 15.74], [2.44, 4.23, 15.74], [4.1, 1.45, 16.87], [4.02, 7.06, 16.87], [1.65, 8.42, 16.87], [1.65, 5.69, 16.87], [1.58, 2.82, 16.87], [4.1, 4.19, 16.87], [2.44, 1.41, 18.01], [4.89, 5.64, 18.01], [3.21, 5.66, 19.12], [3.25, 8.46, 19.18], [0.76, 7.08, 19.18], [0.83, 1.34, 19.2], [0.89, 4.24, 19.13], [3.29, 2.84, 19.16], [2.4, 7.05, 20.34], [0.06, 2.84, 20.29], [1.58, 8.4, 21.61], [1.62, 5.64, 21.55], [4.09, 7.04, 21.41], [4.18, 4.42, 21.28], [4.08, 1.41, 21.47], [1.78, 2.88, 21.38], [4.76, 8.4, 22.71], [2.69, 4.3, 22.58], [0.58, 7.07, 24.0], [3.39, 5.61, 23.87], [3.08, 0.13, 23.83], [3.85, 3.06, 23.69], [0.45, 1.13, 24.18], [2.24, 1.97, 24.13], [1.37, 3.84, 24.07], [1.66, 0.36, 35.94], [3.29, 0.36, 33.54], [2.48, 1.77, 31.14], [1.66, 0.33, 28.79], [3.27, 0.37, 26.4], [1.66, 3.18, 35.94], [3.29, 3.18, 33.54], [2.48, 4.59, 31.14], [1.66, 3.21, 28.82], [3.3, 3.2, 26.46], [4.1, 1.77, 35.94], [0.85, 1.77, 33.54], [0.03, 3.18, 31.14], [4.09, 1.77, 28.81], [0.83, 1.78, 26.58], [1.66, 6.0, 35.94], [3.29, 6.0, 33.54], [2.48, 7.42, 31.14], [1.68, 6.02, 28.67], [3.28, 6.0, 26.17], [4.1, 4.59, 35.94], [0.85, 4.59, 33.54], [0.03, 6.0, 31.14], [4.11, 4.62, 28.73], [0.83, 4.61, 26.37], [4.1, 7.41, 35.94], [0.85, 7.41, 33.54], [0.03, 0.36, 31.14], [4.12, 7.41, 28.67], [0.83, 7.41, 26.27]], "relaxed_positions_A": [[0.99, 0.24, 7.26], [0.12, 2.09, 7.51], [4.17, 3.9, 7.7], [3.36, 0.98, 7.62], [1.84, 3.01, 7.38], [1.79, 5.57, 7.7], [3.89, 6.98, 7.89], [2.51, 4.22, 8.81], [4.64, 8.42, 8.81], [3.21, 8.32, 10.17], [3.28, 2.74, 10.0], [0.73, 1.34, 10.12], [0.84, 4.27, 9.93], [0.78, 7.12, 9.95], [3.21, 5.6, 10.09], [2.43, 1.39, 11.21], [0.01, 5.65, 11.16], [1.65, 2.87, 12.34], [1.58, 0.0, 12.34], [4.1, 1.37, 12.34], [4.1, 7.1, 12.34], [4.02, 4.23, 12.34], [1.65, 5.6, 12.34], [4.89, 2.82, 13.47], [2.44, 7.06, 13.47], [0.79, 7.01, 14.61], [0.87, 1.41, 14.61], [3.23, 0.04, 14.61], [3.23, 2.78, 14.61], [3.31, 5.64, 14.61], [0.79, 4.28, 14.61], [4.89, 0.0, 15.74], [2.44, 4.23, 15.74], [4.1, 1.45, 16.87], [4.02, 7.06, 16.87], [1.65, 8.42, 16.87], [1.65, 5.69, 16.87], [1.58, 2.82, 16.87], [4.1, 4.19, 16.87], [2.44, 1.41, 18.01], [4.89, 5.64, 18.01], [3.2, 5.66, 19.1], [3.26, 8.45, 19.15], [0.76, 7.09, 19.17], [0.83, 1.33, 19.2], [0.9, 4.24, 19.12], [3.28, 2.85, 19.14], [2.4, 7.05, 20.31], [0.06, 2.83, 20.27], [1.58, 8.4, 21.57], [1.6, 5.64, 21.5], [4.1, 7.03, 21.37], [4.18, 4.44, 21.23], [4.06, 1.39, 21.41], [1.77, 2.86, 21.36], [4.77, 8.39, 22.67], [2.69, 4.31, 22.54], [0.59, 7.06, 23.94], [3.41, 5.62, 23.78], [3.08, 0.1, 23.79], [3.86, 3.07, 23.62], [0.46, 1.1, 24.16], [2.25, 1.96, 24.09], [1.38, 3.85, 24.03], [1.64, 0.37, 35.92], [3.27, 0.36, 33.51], [2.46, 1.78, 31.11], [1.66, 0.34, 28.76], [3.29, 0.39, 26.36], [1.64, 3.19, 35.92], [3.27, 3.19, 33.51], [2.46, 4.6, 31.11], [1.66, 3.22, 28.78], [3.31, 3.21, 26.39], [4.09, 1.78, 35.92], [0.83, 1.78, 33.51], [0.02, 3.19, 31.11], [4.09, 1.78, 28.77], [0.85, 1.81, 26.54], [1.64, 6.01, 35.92], [3.27, 6.01, 33.51], [2.46, 7.42, 31.11], [1.7, 6.03, 28.64], [3.3, 6.02, 26.14], [4.09, 4.6, 35.92], [0.83, 4.6, 33.51], [0.02, 6.01, 31.11], [4.12, 4.62, 28.68], [0.85, 4.62, 26.33], [4.09, 7.42, 35.92], [0.83, 7.42, 33.51], [0.02, 0.37, 31.11], [4.12, 7.42, 28.64], [0.85, 7.44, 26.24]], "largest_force_eV_per_A": 0.014}, "notes_on_the_results": {"known_limit": "Against measurements of liquid metals on crystals with a gap, this method's works of separation did worse than predicting no change. They are those of ideal, clean faces, and can be many times the measured ones, above all on diamond, SiC and nitrides. Our DFT code often warns that a k-mesh, which is shifted off Γ, lacks the crystal's symmetry. For 107 bulk crystals with that warning, the HSE06 gaps were within 0.1 eV of VASP's. Its effect on the slabs is untested. ", "warnings": ["Alone, the slab of IrF₃ has states deep in its gap, as a face that isn't fully reconstructed does. Its bare levels, the dipole and the work may therefore be far from a real surface's, and so may the line-up where the crystals hardly bond.", "The joined cell has rearranged, moving an atom of F in IrF₃ by 2.2 Å, and another search could end elsewhere.", "Alone, the slab of IrF₃ has rearranged, moving an atom of F by 2.1 Å, much as in the joined cell. Its bare levels are that slab's, and the work is measured against it."]}, "run_times": ["structure search with the learned potential PET-MAD and D3 (94 atoms): 318 s on 16 vCPUs (AMD EPYC).", "r²SCAN+rVV10 potentials and edges of a bulk crystal in our DFT code (8 atoms): 5 s on 16 vCPUs (AMD EPYC).", "HSE06 band edges of a bulk crystal in our DFT code (8 atoms): 9 s on 16 vCPUs (AMD EPYC).", "r²SCAN+rVV10 relaxation of a slab in our DFT code, 5 runs (30 to 94 atoms): 31 to 274 s each on 16 vCPUs (AMD EPYC).", "r²SCAN+rVV10 single point of a slab in our DFT code, 5 runs (30 to 94 atoms): 56 to 297 s each on 16 vCPUs (AMD EPYC, Intel Xeon)."]}